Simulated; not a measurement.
{"formula": "LuCmTe3", "space_group": "Cmcm", "property": "magnetic ordering temperature, exchange couplings and magnons", "method": {"name": "r²SCAN+rVV10 fit to collinear orders' energies, with a classical Monte Carlo", "program": "The DFT code and UppASD 6.0.2", "known_error": "Our tests had too few crystals with such spins to give its error."}, "notes": ["These values belong to the calculated collinear order, which may well not be the real one, and another order would have others.", "The couplings are from the energies of collinear orders, with the relaxed crystal held. 10 runs were made, in cells of up to 20 atoms. The k-meshes have 36 to 81 points.", "The Curie–Weiss temperature is much rougher than an ordering temperature, and can have the wrong sign where couplings compete.", "With the same couplings, quantum spins S would have mean-field and Curie–Weiss temperatures (S + 1)/S times as large as these classical ones.", "The remaining notes are on the crystal's structure and ground state.", "Nearly all the compounds of Cm from which the hull is built are copies of like elements' compounds, so a missing competing phase is likelier than usual.", "The ground state's band edges weren't searched for again with spin–orbit coupling, so its gap with that may be too wide. The ground state's two gaps alone don't show whether spin–orbit coupling has inverted the bands.", "With spin–orbit coupling a gap in r²SCAN+rVV10 is usually too narrow, unless the bands are inverted, so it needn't be nearer the real one than the gap without.", "r²SCAN+rVV10 can choose the wrong magnetic order, or give one to a crystal that really has none."], "caution": "Some of these results are doubtful; see the notes after them.", "values": {"neel_temperature_K": null}, "structure": {"cell": {"a": 4.231, "b": 13.953, "c": 10.622}, "sites": [["Lu", "4a", 0, 0, 0], ["Cm", "4c", 0, 0.2486, 0.25], ["Te", "4c", 0, 0.9112, 0.25], ["Te", "8f", 0, 0.3544, 0.5626]], "relaxed_in": "r²SCAN+rVV10", "starting_structure": "a guess, made by putting other elements into another crystal's structure, with its cell estimated from like compounds, by learned potentials and a fit to DFT's volumes"}, "ground_state": {"method": "r²SCAN+rVV10", "program": "dft", "energy_above_hull_meV_per_atom": 14, "magnetic_order": "antiferromagnetic", "kind_of_order_is_decided_in_this_method": false}, "notes_on_the_results": {"notes": ["The fit is too poor for any of the figures below to be given as a value. Such a misfit comes from couplings of more than two spins, from orbitals that are filled differently in different orders, or from longer couplings than could be fitted.", "They are fitted to E = −Σ J e·e over pairs of unit vectors, so a positive J favours parallel spins. There are 3 couplings, out to 7.3 Å, which take in those of longer bonds. Of the couplings, 2 are too small to tell from none, and taken as none. The model lacks a coupling between spins two steps apart along a row of neighbours, at 8.5 Å, which no order in a merely doubled cell can show. The fit misses the energies by 0.42 meV per spin, where those energies span 3.3 meV per spin. The spins are Cm 7.0 μB, by the orders' net moments. Spin–orbit coupling is left out, and the functional describes the f moments of Cm badly, so what follows may be far from the truth.", "The chief couplings in meV, each with the first atom's number of such neighbours: Cm–Cm +0.63 (4 at 5.72 Å).", "All of one atom's couplings add up to: Cm +2.51 meV.", "In the model this order is stable against every small turn, so no spiral, canting or other order lies lower.", "In a classical Monte Carlo (UppASD) it orders at 4.2 K, against 9.7 K in mean field. In one direction its order has next to no stiffness, since its layers or chains are hardly coupled or since couplings cancel, and a lone layer or chain of such spins never quite orders. So the Monte Carlo's figure is only an estimate: the temperature at which the order spreads across the finite sample that was simulated, or across one of its layers. Whether and where the real crystal orders would depend on its anisotropy and on quantum fluctuations, which are left out. The Curie–Weiss temperature is +9.7 K for these classical spins.", "Magnons, by UppASD's linear spin-wave theory without anisotropy: their band is 1.4 meV wide, and a softer mode lies below the long waves, so no speed is given for them.", "The remaining notes are on the crystal's structure and ground state.", "The magnetic order is undecided, since the lowest states are too close to rank with confidence.", "The gap depends on the order: in r²SCAN+rVV10 and on the same k-points, another state, with a net moment of 7.0 μB per formula unit, has a gap that is 0.07 eV narrower.", "In r²SCAN+rVV10, a gap as narrow as this crystal's is often half the real one, or less."]}, "run_times": {"this_property": ["r²SCAN+rVV10 single point, 8 runs (20 atoms, spin-polarised): from 42 s (40 k-points) to 2.6 min (36 k-points) on 16 vCPUs, summing to 10 min.", "r²SCAN+rVV10 single point, 2 runs (10 atoms, 81 k-points, spin-polarised): 2.5 to 3.2 min each on 4 vCPUs (Intel Xeon).", "UppASD, classical Heisenberg Monte Carlo temperature scan with the model's ground state and spin waves (4 spins and 8 couplings per cell, supercells of some thousands of spins): 64 s on 16 vCPUs (AMD EPYC).", "Together these used 3.4 vCPU-hours."]}}